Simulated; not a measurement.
{"material": "P-31m SrSb₂O₆(10-11) on R-3m NaHoS₂(0001)", "family": "junctions of semiconductors and insulators", "design": {"substrate": "NaHoS2", "film": "SrSb2O6", "fit": 1}, "method": "One abrupt interface between two stoichiometric slabs in vacuum, at 0 K, with the film strained to the substrate. Indices are on the axes of each space group's standard setting. Each crystal was relaxed beforehand in r²SCAN+rVV10 in VASP. The learned potential PET-MAD ranked its faces and endings, and with D3 chose the arrangement, and but for magnetic metals and some other magnets set the film's thinning and inner displacements and each slab's far face, which DFT holds as they are. r²SCAN+rVV10 in our DFT code (PAW, 480 eV, dipole correction) relaxed up to 6 Å on each side of the interface, and the same atoms of each slab alone, for up to three pairs of endings. The values are those of the pair with the highest work of separation less the cost of its two cuts, which is the potential's less what the bare slabs gain in DFT. Band edges are those of the unstrained bulk crystals in HSE06, plus any spin–orbit shift from r²SCAN in VASP, lined up by the atoms' potentials in each slab's middle, and followed to the interface along any field there.", "check_against_measurements": {"summary": "The valence offsets were compared with published measurements on 103 pairs, whatever face was measured, and the conduction offsets on 40, many of them derived from measured gaps. They were 0.91 and 0.93 eV off (root mean square). Half of the valence offsets were within 0.38 eV, but 19 missed by over 1 eV, and the worst by 3.9 eV. Sorted afterwards, those with a face that is said to be made neutral by a partly filled plane, or with a warning of a field, did no better than predicting no change, and those with a gap of over 6 eV were about 1.2 eV off. The work and the dipole are unchecked. About a fifth of the library was added after this comparison: most of its magnets, ordered alloys and semimetals, every crystal of over 24 atoms, and those with Pr, Nd or a noble gas.", "properties": {"valence offset": {"bar": "missed, with a mean error in a change of 0.92 eV, against a bar of 0.35 and 1.76 for predicting no change", "least_change_taken_as_resolved": "0.95 eV"}, "conduction offset": {"bar": "missed, with a mean error in a change of 0.70 eV, against a bar of 0.35 and 1.42 for predicting no change", "least_change_taken_as_resolved": "0.95 eV"}}}, "known_limit": "Where our DFT code holds a lanthanide's 4f shell in the core, it uses pslibrary's PAW files with an added f projector. That projector was set by agreement with VASP, so a repeat in VASP isn't wholly independent.", "warnings": ["The 4f electrons of Ho are held in the core, as for a trivalent atom, by pslibrary's PAW files with an added f projector that was set by agreement with VASP.", "Nothing tests how far the two crystals would react in time, or whether this interface could be grown. Other faces, endings or oxygen contents can give very different values."], "caution": "Some of these results are doubtful; see the notes after them.", "substrate": {"formula": "NaHoS2", "space_group": "R-3m", "lattice_lengths_A": [3.932, 3.932, 19.651], "face": "(0001)", "cells_in_the_ending": 2, "outer_planes_before_relaxing": "Na, S₂ at 1.8 Å", "on_the_relaxed_bare_face": "each element's outermost atom lies at a depth of 0.0 Å for Na, 1.4 Å for S and 2.9 Å for Ho", "hse06_gap_eV": 3.11, "r2scan_rvv10_gap_without_spin_orbit_coupling_eV": 2.61, "spin_orbit_coupling_included": true, "bare_ionisation_energy_eV": 3.69, "bare_electron_affinity_eV": 0.58}, "film": {"formula": "SrSb2O6", "space_group": "P-31m", "lattice_lengths_A": [5.286, 5.286, 5.347], "face": "(10-11)", "cells_in_the_ending": 1, "outer_planes_before_relaxing": "O₂, SbO at 0.7 Å, SrO at 1.3 Å, Sb at 1.7 Å", "on_the_relaxed_bare_face": "each element's outermost atom lies at a depth of 0.0 Å for O, 0.7 Å for Sb and 1.0 Å for Sr", "note": "The lattice lengths are the unstrained crystal's, and the bare levels the strained film's.", "hse06_gap_eV": 4.86, "r2scan_rvv10_gap_without_spin_orbit_coupling_eV": 3.7, "spin_orbit_coupling_included": true, "bare_ionisation_energy_eV": 8.87, "bare_electron_affinity_eV": 4.01}, "fit": "3 cells of SrSb₂O₆(10-11) on 8 of NaHoS₂(0001), with [01-1-1] along [1-540], in 107.1 Å² and 258 atoms; the film is strained by −0.8% and −3.2% in the plane and +2.0% along its normal", "values": {"valence_offset_eV": -2.87, "conduction_offset_eV": -1.12, "work_of_separation_J_per_m2": 0.57, "shortest_distance_across_A": 2.2, "interface_dipole_eV": 2.31, "alignment": "staggered (type II), with the lower conduction edge in SrSb₂O₆ and the higher valence edge in NaHoS₂"}, "standard_errors": {}, "definitions": {"valence_offset_eV": "The film's valence edge less the substrate's.", "conduction_offset_eV": "The film's conduction edge less the substrate's.", "work_of_separation_J_per_m2": "The energy to part the interface into two relaxed slabs, with the film still strained.", "shortest_distance_across_A": "The shortest distance between an atom of the substrate and one of the film.", "interface_dipole_eV": "How far joining raises the film's levels against the substrate's, from where a common vacuum level puts them."}, "search": ["the learned potential PET-MAD, with D3's dispersion, relaxed 32 placings, and has a work of separation of 0.65 J/m² for this one", "NaHoS₂(0001) is made neutral by a partly filled outer plane, and ends, before relaxing and in 2 cells of its face, in Na, S₂ at 1.8 Å", "SrSb₂O₆ ends, before relaxing and in one cell of its face, in O₂, SbO at 0.7 Å, SrO at 1.3 Å, Sb at 1.7 Å", "the potential has no spin, and was given Y in place of Ho"], "other_endings": [], "bonding": "shortest distance across 2.20 Å (O–Na, the film's atom first); contacts within 1.17 times their covalent radii and 0.7 Å of both atoms' shortest: O–Na 8.4 per nm² at 2.20–2.56 Å, Sb–S 1.9 per nm² at 2.69–2.73 Å", "structure": {"cell_A": [[-9.831, 3.406, 0.0], [-1.966, -10.217, 0.0], [0.0, 0.0, 53.76]], "symbols": "Na S S Ho Ho S S Na Na S S Ho Ho S S Na Na S S Ho Ho S S Na Na S S Ho Ho S S Na Na S S Ho Ho S S Na Na S S Ho Ho S S Na Na S S Ho Ho S S Na Na S S Ho Ho S S Na Na S S Ho Ho S S Na Na S S Ho Ho S S Na Na S S Ho Ho S S Na Na S S Ho Ho S S Na O O Sb O Sr O Sb O O O O Sb O Sr O Sb O O O O Sb O Sr O Sb O O O O Sb O Sr O Sb O O O O Sb O Sr O Sb O O O O Sb O Sr O Sb O O O O Sb O Sr O Sb O O O O Sb O Sr O Sb O O O O Sb O Sr O Sb O O O O Sb O Sr O Sb O O O O Sb O Sr O Sb O O O O Sb O Sr O Sb O O O O Sb O Sr O Sb O O O O Sb O Sr O Sb O O O O Sb O Sr O Sb O O O O Sb O Sr O Sb O O O O Sb O Sr O Sb O O O O Sb O Sr O Sb O O", "substrate_atoms": 96, "positions_from_the_learned_potential_A": [[-7.89, -6.83, 6.8], [-7.86, 2.28, 8.21], [-5.91, -7.95, 8.15], [-5.88, -5.67, 9.68], [-5.92, 1.12, 9.74], [-7.85, -6.8, 11.23], [-3.95, -6.82, 11.23], [-5.9, -7.95, 13.01], [-7.86, 2.27, 13.01], [-5.9, 1.14, 14.78], [-5.9, -5.68, 14.78], [-3.93, -6.81, 16.28], [-7.86, -6.81, 16.28], [-5.9, -7.95, 17.79], [-7.86, 2.27, 17.79], [-5.9, -5.68, 19.56], [-5.9, 1.14, 19.56], [-7.92, -6.86, 21.25], [-7.85, -0.02, 21.45], [-7.87, 2.28, 22.89], [-5.9, -7.92, 22.8], [-5.92, -5.67, 24.17], [-5.91, 1.23, 24.41], [-8.43, -6.64, 25.91], [-3.96, -0.02, 6.8], [-5.89, -1.13, 8.21], [-1.98, -1.14, 8.15], [-3.92, -9.07, 9.68], [-3.95, -2.28, 9.74], [-3.91, 0.01, 11.23], [-0.02, -0.01, 11.23], [-1.97, -1.14, 13.01], [-5.9, -1.14, 13.01], [-3.93, -2.27, 14.78], [-3.93, -9.08, 14.78], [-0.0, 0.0, 16.28], [-3.93, 0.0, 16.28], [-1.97, -1.14, 17.79], [-5.9, -1.14, 17.79], [-3.93, -9.08, 19.56], [-3.93, -2.27, 19.56], [-3.96, -0.05, 21.36], [-5.88, -3.31, 21.29], [-5.86, -1.13, 23.0], [-1.99, -1.1, 22.95], [-3.94, -8.99, 24.24], [-3.89, -2.36, 24.42], [-4.02, -0.09, 25.94], [-9.86, -3.42, 6.8], [-1.96, -7.94, 8.21], [-7.88, -4.55, 8.15], [-7.85, -2.26, 9.68], [-9.85, -5.69, 9.74], [-9.81, -3.39, 11.23], [-5.92, -3.42, 11.23], [-7.86, -4.54, 13.01], [-1.97, -7.95, 13.01], [-9.83, -5.68, 14.78], [-7.86, -2.27, 14.78], [-5.9, -3.41, 16.28], [-9.83, -3.41, 16.28], [-7.86, -4.54, 17.79], [-1.97, -7.95, 17.79], [-7.86, -2.27, 19.56], [-9.83, -5.68, 19.56], [-9.79, -3.32, 21.27], [-9.85, 3.3, 21.29], [-2.03, -7.98, 22.65], [-7.82, -4.58, 22.73], [-7.75, -2.42, 24.51], [-9.89, -5.57, 24.11], [-9.94, -3.44, 25.69], [-1.99, -3.42, 6.8], [-3.93, -4.54, 8.21], [-9.84, -1.14, 8.15], [-9.81, 1.14, 9.68], [-1.99, -5.69, 9.74], [-1.95, -3.39, 11.23], [-7.89, -0.01, 11.23], [-9.83, -1.14, 13.01], [-3.93, -4.54, 13.01], [-1.97, -5.68, 14.78], [-9.83, 1.14, 14.78], [-7.86, 0.0, 16.28], [-1.97, -3.41, 16.28], [-9.83, -1.14, 17.79], [-3.93, -4.54, 17.79], [-9.83, 1.14, 19.56], [-1.97, -5.68, 19.56], [-1.89, -3.37, 21.39], [-3.97, -6.79, 21.17], [-3.96, -4.56, 22.8], [-9.82, -1.15, 22.91], [-9.87, 1.21, 24.69], [-1.98, -5.79, 24.14], [-2.01, -4.0, 25.91], [-7.53, -4.12, 46.93], [-10.46, -4.61, 46.96], [-6.63, -7.93, 46.27], [-5.66, -6.17, 46.24], [-3.22, -5.77, 45.92], [-8.02, -6.71, 45.52], [-6.97, -5.03, 45.28], [-5.66, -3.59, 44.81], [-8.62, -4.12, 44.56], [-3.57, -5.08, 43.49], [-6.47, -5.59, 43.42], [-5.22, -4.12, 42.94], [-1.63, -6.96, 42.6], [-6.44, -7.8, 42.25], [-4.02, -7.6, 42.05], [-3.06, -5.9, 41.73], [-9.03, -5.57, 41.25], [-4.73, -4.97, 41.18], [-6.94, -7.02, 39.93], [-2.64, -6.42, 39.86], [-8.61, -6.08, 39.38], [-7.65, -4.38, 39.06], [-5.24, -4.13, 38.78], [-10.05, -5.03, 38.5], [-6.47, -7.86, 38.19], [-5.23, -6.4, 37.71], [-8.13, -6.93, 37.64], [-3.14, -7.85, 36.38], [-6.04, -8.38, 36.31], [-4.8, -6.91, 35.83], [-3.84, -5.21, 35.52], [-8.65, -6.1, 35.23], [-6.24, -5.86, 34.96], [-5.28, -4.15, 34.64], [-1.42, -7.23, 34.16], [-4.33, -7.76, 34.09], [-9.16, -5.27, 32.84], [-4.86, -4.67, 32.77], [-6.24, 1.34, 32.28], [-7.23, -7.17, 31.93], [-4.82, -6.95, 31.73], [-2.43, -6.7, 31.41], [-8.67, -6.12, 31.1], [-7.55, -4.58, 30.51], [-10.4, -5.28, 30.61], [-5.44, -6.02, 29.37], [-8.4, -6.58, 29.16], [-7.12, -5.13, 28.64], [-3.36, -7.99, 28.39], [-6.25, 1.12, 28.26], [-8.49, -4.12, 27.55], [-4.8, -6.82, 27.67], [-3.66, -5.47, 27.07], [-6.6, -6.22, 27.08], [-10.15, 0.42, 46.93], [-3.25, -3.48, 46.96], [-9.25, -3.39, 46.27], [-8.28, -1.63, 46.24], [-5.84, -1.23, 45.92], [-10.64, -2.17, 45.52], [-9.59, -0.49, 45.28], [-8.29, 0.95, 44.81], [-1.41, -2.99, 44.56], [-6.19, -0.53, 43.49], [-9.09, -1.05, 43.42], [-7.84, 0.42, 42.94], [-4.25, -2.42, 42.6], [-9.06, -3.26, 42.25], [-6.65, -3.06, 42.05], [-5.69, -1.36, 41.73], [-1.82, -4.43, 41.25], [-7.35, -0.43, 41.18], [-9.56, -2.47, 39.93], [-5.26, -1.88, 39.86], [-1.4, -4.95, 39.38], [-10.27, 0.16, 39.06], [-7.87, 0.41, 38.78], [-2.84, -3.89, 38.5], [-9.09, -3.32, 38.19], [-7.85, -1.86, 37.71], [-10.76, -2.39, 37.64], [-5.76, -3.3, 36.38], [-8.67, -3.84, 36.31], [-7.42, -2.37, 35.83], [-6.46, -0.67, 35.52], [-1.44, -4.96, 35.23], [-8.87, -1.32, 34.96], [-7.91, 0.39, 34.64], [-4.04, -2.69, 34.16], [-6.95, -3.22, 34.09], [-1.95, -4.13, 32.84], [-7.48, -0.13, 32.77], [-10.83, -4.34, 32.28], [-9.85, -2.65, 31.94], [-7.45, -2.34, 31.63], [-5.02, -2.15, 31.34], [-1.46, -4.99, 31.08], [-10.05, -0.13, 30.54], [-3.14, -4.07, 30.55], [-7.98, -1.61, 29.12], [-1.08, -5.57, 29.2], [-9.68, -0.7, 28.64], [-6.13, -3.5, 28.18], [-10.8, -4.83, 28.37], [-1.28, -2.98, 27.78], [-7.46, -2.28, 27.26], [-6.12, -0.97, 27.02], [-9.33, -1.58, 26.9], [-4.91, -8.67, 46.93], [-5.87, 1.06, 46.96], [-2.04, -2.25, 46.27], [-1.07, -0.5, 46.24], [-10.43, -6.91, 45.92], [-3.43, -1.04, 45.52], [-2.38, 0.65, 45.28], [-3.04, -8.13, 44.81], [-5.99, -8.66, 44.56], [-10.78, -6.21, 43.49], [-1.88, 0.09, 43.42], [-2.6, -8.66, 42.94], [-6.87, 2.12, 42.6], [-1.85, -2.12, 42.25], [-9.27, 1.48, 42.05], [-10.27, -7.03, 41.73], [-4.44, 0.11, 41.25], [-2.11, -9.51, 41.18], [-2.35, -1.34, 39.93], [-7.88, 2.66, 39.86], [-4.02, -0.41, 39.38], [-5.03, -8.92, 39.06], [-2.62, -8.67, 38.78], [-5.46, 0.65, 38.5], [-1.88, -2.19, 38.19], [-0.64, -0.72, 37.71], [-3.55, -1.26, 37.64], [-8.38, 1.24, 36.38], [-1.46, -2.71, 36.31], [-10.05, 2.17, 35.83], [-11.05, -6.34, 35.52], [-4.06, -0.42, 35.23], [-1.66, -0.18, 34.96], [-2.66, -8.69, 34.64], [-6.66, 1.86, 34.16], [-9.57, 1.32, 34.09], [-4.57, 0.41, 32.84], [-2.24, -9.21, 32.77], [-3.62, -3.2, 32.28], [-2.64, -1.5, 31.95], [-10.06, 2.15, 31.66], [-7.65, 2.37, 31.38], [-4.05, -0.42, 31.09], [-4.74, -9.2, 30.57], [-5.74, 0.47, 30.55], [-0.61, -0.42, 29.14], [-3.66, -0.93, 29.18], [-2.31, 0.47, 28.68], [-8.67, 0.94, 28.18], [-3.76, -3.28, 28.35], [-5.7, -8.65, 27.75], [-10.01, 2.11, 27.26], [-10.65, -6.79, 26.94], [-1.96, -0.44, 26.95]], "relaxed_positions_A": [[-7.89, -6.83, 6.8], [-7.86, 2.28, 8.21], [-5.91, -7.95, 8.15], [-5.88, -5.67, 9.68], [-5.92, 1.12, 9.74], [-7.85, -6.8, 11.23], [-3.95, -6.82, 11.23], [-5.9, -7.95, 13.01], [-7.86, 2.27, 13.01], [-5.9, 1.14, 14.78], [-5.9, -5.68, 14.78], [-3.93, -6.81, 16.28], [-7.86, -6.81, 16.28], [-5.9, -7.95, 17.79], [-7.86, 2.27, 17.79], [-5.9, -5.68, 19.56], [-5.9, 1.14, 19.56], [-7.91, -6.86, 21.28], [-7.85, -0.03, 21.49], [-7.86, 2.28, 22.88], [-5.89, -7.92, 22.84], [-5.91, -5.67, 24.2], [-5.91, 1.22, 24.41], [-8.43, -6.63, 25.9], [-3.96, -0.02, 6.8], [-5.89, -1.13, 8.21], [-1.98, -1.14, 8.15], [-3.92, -9.07, 9.68], [-3.95, -2.28, 9.74], [-3.91, 0.01, 11.23], [-0.02, -0.01, 11.23], [-1.97, -1.14, 13.01], [-5.9, -1.14, 13.01], [-3.93, -2.27, 14.78], [-3.93, -9.08, 14.78], [0.0, 0.0, 16.28], [-3.93, 0.0, 16.28], [-1.97, -1.14, 17.79], [-5.9, -1.14, 17.79], [-3.93, -9.08, 19.56], [-3.93, -2.27, 19.56], [-3.94, -0.04, 21.4], [-5.88, -3.32, 21.33], [-5.84, -1.12, 22.98], [-1.98, -1.09, 22.97], [-3.93, -8.99, 24.27], [-3.88, -2.36, 24.43], [-4.02, -0.08, 25.93], [-9.86, -3.42, 6.8], [-1.96, -7.94, 8.21], [-7.88, -4.55, 8.15], [-7.85, -2.26, 9.68], [-9.85, -5.69, 9.74], [-9.81, -3.39, 11.23], [-5.92, -3.42, 11.23], [-7.86, -4.54, 13.01], [-1.97, -7.95, 13.01], [-9.83, -5.68, 14.78], [-7.86, -2.27, 14.78], [-5.9, -3.41, 16.28], [-9.83, -3.41, 16.28], [-7.86, -4.54, 17.79], [-1.97, -7.95, 17.79], [-7.86, -2.27, 19.56], [-9.83, -5.68, 19.56], [-9.78, -3.33, 21.3], [-9.85, 3.3, 21.33], [-2.04, -7.99, 22.67], [-7.81, -4.59, 22.74], [-7.72, -2.42, 24.52], [-9.88, -5.59, 24.1], [-9.91, -3.44, 25.65], [-1.99, -3.42, 6.8], [-3.93, -4.54, 8.21], [-9.84, -1.14, 8.15], [-9.81, 1.14, 9.68], [-1.99, -5.69, 9.74], [-1.95, -3.39, 11.23], [-7.89, -0.01, 11.23], [-9.83, -1.14, 13.01], [-3.93, -4.54, 13.01], [-1.97, -5.68, 14.78], [-9.83, 1.14, 14.78], [-7.86, 0.0, 16.28], [-1.97, -3.41, 16.28], [-9.83, -1.14, 17.79], [-3.93, -4.54, 17.79], [-9.83, 1.14, 19.56], [-1.97, -5.68, 19.56], [-1.88, -3.37, 21.43], [-3.97, -6.79, 21.22], [-3.96, -4.56, 22.82], [-9.83, -1.17, 22.88], [-9.86, 1.22, 24.71], [-1.97, -5.8, 24.15], [-1.97, -3.98, 25.88], [-7.54, -4.11, 46.89], [-10.47, -4.6, 46.92], [-6.64, -7.91, 46.23], [-5.66, -6.16, 46.2], [-3.23, -5.76, 45.88], [-8.03, -6.7, 45.48], [-6.98, -5.01, 45.24], [-5.67, -3.58, 44.77], [-8.62, -4.11, 44.52], [-3.58, -5.06, 43.45], [-6.47, -5.57, 43.38], [-5.23, -4.11, 42.9], [-1.63, -6.95, 42.56], [-6.45, -7.78, 42.21], [-4.03, -7.59, 42.01], [-3.07, -5.88, 41.7], [-9.04, -5.55, 41.21], [-4.74, -4.95, 41.14], [-6.95, -7.0, 39.89], [-2.65, -6.4, 39.82], [-8.62, -6.07, 39.34], [-7.66, -4.36, 39.02], [-5.25, -4.12, 38.74], [-10.06, -5.01, 38.46], [-6.47, -7.85, 38.15], [-5.23, -6.38, 37.67], [-8.14, -6.92, 37.6], [-3.14, -7.83, 36.34], [-6.05, -8.37, 36.27], [-4.81, -6.9, 35.79], [-3.85, -5.19, 35.48], [-8.66, -6.08, 35.19], [-6.25, -5.84, 34.92], [-5.29, -4.14, 34.6], [-1.43, -7.21, 34.12], [-4.34, -7.75, 34.05], [-9.17, -5.26, 32.8], [-4.87, -4.66, 32.73], [-6.25, 1.35, 32.24], [-7.24, -7.16, 31.91], [-4.83, -6.94, 31.67], [-2.44, -6.68, 31.38], [-8.68, -6.1, 31.06], [-7.55, -4.58, 30.48], [-10.4, -5.26, 30.57], [-5.45, -6.03, 29.34], [-8.4, -6.58, 29.15], [-7.12, -5.13, 28.61], [-3.38, -7.99, 28.4], [-6.27, 1.15, 28.21], [-8.49, -4.13, 27.53], [-4.81, -6.83, 27.65], [-3.68, -5.47, 27.07], [-6.61, -6.23, 27.07], [-10.16, 0.43, 46.89], [-3.26, -3.47, 46.92], [-9.26, -3.37, 46.23], [-8.29, -1.62, 46.2], [-5.85, -1.22, 45.88], [-10.65, -2.16, 45.48], [-9.6, -0.47, 45.24], [-8.29, 0.96, 44.77], [-1.41, -2.97, 44.52], [-6.2, -0.52, 43.45], [-9.1, -1.03, 43.38], [-7.85, 0.44, 42.9], [-4.26, -2.41, 42.56], [-9.07, -3.24, 42.21], [-6.65, -3.05, 42.01], [-5.69, -1.34, 41.7], [-1.83, -4.42, 41.21], [-7.36, -0.41, 41.14], [-9.57, -2.46, 39.89], [-5.27, -1.86, 39.82], [-1.41, -4.93, 39.34], [-10.28, 0.18, 39.02], [-7.87, 0.42, 38.74], [-2.85, -3.88, 38.46], [-9.1, -3.31, 38.15], [-7.85, -1.84, 37.67], [-10.76, -2.38, 37.6], [-5.77, -3.29, 36.34], [-8.67, -3.83, 36.27], [-7.43, -2.36, 35.79], [-6.47, -0.65, 35.48], [-1.45, -4.95, 35.19], [-8.87, -1.3, 34.92], [-7.91, 0.4, 34.6], [-4.05, -2.67, 34.12], [-6.96, -3.21, 34.05], [-1.96, -4.12, 32.8], [-7.49, -0.12, 32.73], [-10.84, -4.32, 32.24], [-9.86, -2.63, 31.92], [-7.47, -2.32, 31.55], [-5.03, -2.13, 31.32], [-1.47, -4.98, 31.05], [-10.05, -0.13, 30.52], [-3.15, -4.05, 30.52], [-8.01, -1.63, 29.1], [-1.1, -5.56, 29.18], [-9.69, -0.7, 28.62], [-6.14, -3.5, 28.16], [-10.82, -4.78, 28.31], [-1.29, -2.98, 27.77], [-7.47, -2.28, 27.24], [-6.12, -0.97, 27.05], [-9.34, -1.58, 26.89], [-4.92, -8.65, 46.89], [-5.88, 1.08, 46.92], [-2.05, -2.24, 46.23], [-1.08, -0.48, 46.2], [-10.43, -6.89, 45.88], [-3.44, -1.02, 45.48], [-2.39, 0.66, 45.24], [-3.05, -8.12, 44.77], [-6.0, -8.65, 44.52], [-10.79, -6.2, 43.45], [-1.89, 0.1, 43.38], [-2.61, -8.65, 42.9], [-6.88, 2.14, 42.56], [-1.86, -2.11, 42.21], [-9.27, 1.49, 42.01], [-10.28, -7.02, 41.7], [-4.45, 0.12, 41.21], [-2.12, -9.49, 41.14], [-2.36, -1.33, 39.89], [-7.89, 2.68, 39.82], [-4.03, -0.39, 39.34], [-5.03, -8.91, 39.02], [-2.63, -8.66, 38.74], [-5.47, 0.66, 38.46], [-1.89, -2.17, 38.15], [-0.64, -0.71, 37.67], [-3.55, -1.24, 37.6], [-8.39, 1.25, 36.34], [-1.46, -2.69, 36.27], [-10.05, 2.18, 35.79], [-11.06, -6.33, 35.48], [-4.07, -0.41, 35.19], [-1.66, -0.17, 34.92], [-2.67, -8.68, 34.6], [-6.67, 1.87, 34.12], [-9.58, 1.33, 34.05], [-4.58, 0.42, 32.8], [-2.25, -9.2, 32.73], [-3.63, -3.19, 32.24], [-2.65, -1.49, 31.93], [-10.08, 2.17, 31.57], [-7.66, 2.39, 31.36], [-4.06, -0.41, 31.05], [-4.75, -9.2, 30.55], [-5.75, 0.49, 30.52], [-0.63, -0.42, 29.13], [-3.66, -0.92, 29.17], [-2.32, 0.46, 28.66], [-8.68, 0.94, 28.19], [-3.78, -3.26, 28.28], [-5.71, -8.65, 27.73], [-10.01, 2.11, 27.24], [-10.65, -6.8, 26.97], [-1.96, -0.45, 26.94]], "largest_force_eV_per_A": 0.072}, "notes_on_the_results": {"warnings": ["NaHoS₂'s bare levels, and so the dipole, are those of its partly filled plane, and may be far from a real surface's. So may the line-up, where the crystals hardly bond.", "In the slab of SrSb₂O₆, the elements' potentials have shifted from the bulk's by amounts that differ by 0.25 eV, and their mean places its edges."]}, "run_times": ["structure search with the learned potential PET-MAD and D3 (258 atoms): 665 s on 16 vCPUs (AMD EPYC).", "r²SCAN+rVV10 potentials and edges of a bulk crystal in our DFT code, 2 runs (4 to 9 atoms): 4 to 5 s each on 16 vCPUs (AMD EPYC).", "HSE06 band edges of a bulk crystal in our DFT code (4 atoms): 23 s on 16 vCPUs (Intel Xeon).", "HSE06 band edges of a bulk crystal in our DFT code (9 atoms): 9 s on 16 vCPUs (AMD EPYC).", "r²SCAN+rVV10 relaxation of a slab in our DFT code, 3 runs (96 to 258 atoms): 103 to 1,305 s each on 16 vCPUs (Intel Xeon).", "r²SCAN+rVV10 single point of a slab in our DFT code, 3 runs (96 to 258 atoms): 44 to 321 s each on 16 vCPUs (Intel Xeon)."]}